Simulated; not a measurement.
{"material": "C2/m SrBi₂O₄(100) on P4/nmm BaHfN₂(001)", "family": "junctions of semiconductors and insulators", "design": {"substrate": "BaHfN2", "film": "SrBi2O4", "fit": 1}, "method": "One abrupt interface between two stoichiometric slabs in vacuum, at 0 K, with the film strained to the substrate. Indices are on the axes of each space group's standard setting. Each crystal was relaxed beforehand in r²SCAN+rVV10 in VASP. The learned potential PET-MAD ranked its faces and endings, and with D3 chose the arrangement, and but for magnetic metals and some other magnets set the film's thinning and inner displacements and each slab's far face, which DFT holds as they are. r²SCAN+rVV10 in our DFT code (PAW, 480 eV, dipole correction) relaxed up to 6 Å on each side of the interface, and the same atoms of each slab alone, for up to three pairs of endings. The values are those of the pair with the highest work of separation less the cost of its two cuts, which is the potential's less what the bare slabs gain in DFT. Band edges are those of the unstrained bulk crystals in HSE06, plus any spin–orbit shift from r²SCAN in VASP, lined up by the atoms' potentials in each slab's middle, and followed to the interface along any field there.", "check_against_measurements": {"summary": "The valence offsets were compared with published measurements on 103 pairs, whatever face was measured, and the conduction offsets on 40, many of them derived from measured gaps. They were 0.91 and 0.93 eV off (root mean square). Half of the valence offsets were within 0.38 eV, but 19 missed by over 1 eV, and the worst by 3.9 eV. Sorted afterwards, those with a face that is said to be made neutral by a partly filled plane, or with a warning of a field, did no better than predicting no change, and those with a gap of over 6 eV were about 1.2 eV off. The work and the dipole are unchecked. About a fifth of the library was added after this comparison: most of its magnets, ordered alloys and semimetals, every crystal of over 24 atoms, and those with Pr, Nd or a noble gas.", "properties": {"valence offset": {"bar": "missed, with a mean error in a change of 0.92 eV, against a bar of 0.35 and 1.76 for predicting no change", "least_change_taken_as_resolved": "0.95 eV"}, "conduction offset": {"bar": "missed, with a mean error in a change of 0.70 eV, against a bar of 0.35 and 1.42 for predicting no change", "least_change_taken_as_resolved": "0.95 eV"}}}, "known_limit": "Our DFT code often warns that a k-mesh, which is shifted off Γ, lacks the crystal's symmetry. For 107 bulk crystals with that warning, the HSE06 gaps were within 0.1 eV of VASP's. Its effect on the slabs is untested.", "warnings": ["Nothing tests how far the two crystals would react in time, or whether this interface could be grown. Other faces, endings or oxygen contents can give very different values."], "substrate": {"formula": "BaHfN2", "space_group": "P4/nmm", "lattice_lengths_A": [4.123, 4.123, 8.356], "face": "(001)", "cells_in_the_ending": 1, "outer_planes_before_relaxing": "BaN, Hf at 2.2 Å, N₂ at 2.9 Å", "on_the_relaxed_bare_face": "each element's outermost atom lies at a depth of 0.0 Å for Ba, 0.3 Å for N and 2.2 Å for Hf", "hse06_gap_eV": 2.14, "r2scan_rvv10_gap_without_spin_orbit_coupling_eV": 1.6, "spin_orbit_coupling_included": true, "bare_ionisation_energy_eV": 2.51, "bare_electron_affinity_eV": 0.37}, "film": {"formula": "SrBi2O4", "space_group": "C2/m", "lattice_lengths_A": [19.207, 4.337, 6.036], "face": "(100)", "cells_in_the_ending": 1, "outer_planes_before_relaxing": "BiO₂, Bi at 0.4 Å, O at 1.9 Å, O at 2.5 Å", "on_the_relaxed_bare_face": "each element's outermost atom lies at a depth of 0.0 Å for Bi, 0.2 Å for O and 3.1 Å for Sr", "note": "The lattice lengths are the unstrained crystal's, and the bare levels the strained film's.", "hse06_gap_eV": 3.53, "r2scan_rvv10_gap_without_spin_orbit_coupling_eV": 2.99, "spin_orbit_coupling_included": true, "bare_ionisation_energy_eV": 5.44, "bare_electron_affinity_eV": 1.91}, "fit": "2 cells of SrBi₂O₄(100) on 3 of BaHfN₂(001), with [010] along [100], in 51.0 Å² and 128 atoms; the film is strained by +2.5% and −5.0% in the plane and +1.6% along its normal", "values": {"valence_offset_eV": -2.91, "conduction_offset_eV": -1.52, "work_of_separation_J_per_m2": 0.39, "shortest_distance_across_A": 3.11, "interface_dipole_eV": 0.02, "alignment": "staggered (type II), with the lower conduction edge in SrBi₂O₄ and the higher valence edge in BaHfN₂"}, "standard_errors": {}, "definitions": {"valence_offset_eV": "The film's valence edge less the substrate's.", "conduction_offset_eV": "The film's conduction edge less the substrate's.", "work_of_separation_J_per_m2": "The energy to part the interface into two relaxed slabs, with the film still strained.", "shortest_distance_across_A": "The shortest distance between an atom of the substrate and one of the film.", "interface_dipole_eV": "How far joining raises the film's levels against the substrate's, from where a common vacuum level puts them."}, "search": ["the learned potential PET-MAD, with D3's dispersion, relaxed 32 placings, and has a work of separation of 0.54 J/m² for this one", "BaHfN₂ ends, before relaxing and in one cell of its face, in BaN, Hf at 2.2 Å, N₂ at 2.9 Å", "SrBi₂O₄ ends, before relaxing and in one cell of its face, in BiO₂, Bi at 0.4 Å, O at 1.9 Å, O at 2.5 Å"], "other_endings": [], "bonding": "shortest distance across 3.11 Å (O–Ba, the film's atom first); contacts within 1.17 times their covalent radii and 0.7 Å of both atoms' shortest: O–Ba 3.9 per nm² at 3.11–3.15 Å, Bi–Ba 3.9 per nm² at 3.54–3.61 Å", "structure": {"cell_A": [[4.123, 0.0, 0.0], [0.0, 12.368, 0.0], [0.0, 0.0, 56.0]], "symbols": "Ba N Hf N N Hf N Ba Ba N Hf N N Hf N Ba Ba N Hf N N Hf N Ba Ba N Hf N N Hf N Ba Ba N Hf N N Hf N Ba Ba N Hf N N Hf N Ba Ba N Hf N N Hf N Ba Ba N Hf N N Hf N Ba Ba N Hf N N Hf N Ba Bi O O Bi O O Sr Sr O O Bi O O Bi Bi O O Bi O O Sr Sr O O Bi O O Bi Bi O O Bi O O Sr Sr O O Bi O O Bi Bi O O Bi O O Sr Sr O O Bi O O Bi", "substrate_atoms": 72, "positions_from_the_learned_potential_A": [[0.0, 2.06, 6.74], [2.05, 12.36, 7.09], [2.06, 12.37, 9.06], [0.0, 12.37, 9.78], [2.06, 2.06, 9.78], [0.0, 2.06, 10.49], [0.0, 2.06, 12.47], [2.06, 0.0, 12.68], [0.0, 2.06, 15.22], [2.06, 0.0, 15.43], [2.06, 0.0, 17.41], [0.0, 0.0, 18.13], [2.06, 2.06, 18.13], [0.0, 2.06, 18.84], [0.0, 2.06, 20.82], [2.06, 0.0, 21.04], [0.0, 2.06, 23.57], [2.06, 0.0, 23.79], [2.06, 0.01, 25.77], [0.0, 0.01, 26.46], [2.06, 2.06, 26.49], [0.0, 2.05, 27.24], [0.01, 2.06, 29.2], [2.04, 12.33, 29.69], [0.0, 6.18, 6.74], [2.05, 4.12, 7.09], [2.06, 4.12, 9.06], [0.0, 4.12, 9.78], [2.06, 6.18, 9.78], [0.0, 6.18, 10.49], [0.0, 6.18, 12.47], [2.06, 4.12, 12.68], [0.0, 6.18, 15.22], [2.06, 4.12, 15.43], [2.06, 4.12, 17.41], [0.0, 4.12, 18.13], [2.06, 6.18, 18.13], [0.0, 6.18, 18.84], [0.0, 6.18, 20.82], [2.06, 4.12, 21.04], [0.0, 6.18, 23.57], [2.06, 4.12, 23.79], [2.06, 4.11, 25.77], [0.0, 4.11, 26.47], [2.06, 6.18, 26.44], [0.0, 6.18, 27.16], [0.0, 6.22, 29.11], [2.05, 4.19, 29.58], [0.0, 10.3, 6.74], [2.05, 8.24, 7.09], [2.06, 8.24, 9.06], [0.0, 8.24, 9.78], [2.06, 10.3, 9.78], [0.0, 10.31, 10.49], [0.0, 10.31, 12.47], [2.06, 8.25, 12.68], [0.0, 10.31, 15.22], [2.06, 8.25, 15.43], [2.06, 8.25, 17.41], [0.0, 8.25, 18.13], [2.06, 10.31, 18.13], [0.0, 10.31, 18.84], [0.0, 10.31, 20.82], [2.06, 8.25, 21.04], [0.0, 10.31, 23.57], [2.06, 8.25, 23.79], [2.06, 8.26, 25.77], [0.0, 8.26, 26.47], [2.06, 10.31, 26.47], [0.0, 10.33, 27.2], [0.0, 10.31, 29.15], [2.09, 8.22, 29.42], [2.04, 7.87, 49.26], [4.1, 7.15, 48.89], [2.04, 5.71, 49.1], [4.1, 4.95, 48.84], [2.04, 8.56, 47.34], [4.1, 5.03, 46.82], [4.1, 7.45, 46.18], [2.04, 10.39, 45.61], [2.04, 6.61, 44.98], [4.1, 9.29, 44.43], [2.04, 6.74, 42.97], [4.1, 5.98, 42.7], [2.04, 10.73, 42.85], [4.1, 10.0, 42.5], [4.1, 7.12, 39.56], [2.04, 6.39, 39.21], [4.1, 4.95, 39.36], [2.04, 10.38, 39.09], [4.1, 7.83, 37.63], [2.04, 10.53, 37.08], [2.04, 6.73, 36.45], [4.1, 9.69, 35.95], [4.1, 5.86, 35.07], [2.04, 8.63, 34.77], [4.1, 5.84, 33.04], [2.04, 5.05, 32.44], [4.1, 10.0, 33.24], [2.04, 9.26, 32.85], [2.04, 1.69, 49.26], [4.1, 0.96, 48.89], [2.04, 11.89, 49.1], [4.1, 11.13, 48.84], [2.04, 2.38, 47.34], [4.1, 11.22, 46.82], [4.1, 1.26, 46.18], [2.04, 4.2, 45.61], [2.04, 0.42, 44.98], [4.1, 3.1, 44.43], [2.04, 0.55, 42.97], [4.1, 12.16, 42.7], [2.04, 4.54, 42.85], [4.1, 3.82, 42.5], [4.1, 0.93, 39.56], [2.04, 0.2, 39.21], [4.1, 11.14, 39.36], [2.04, 4.2, 39.09], [4.1, 1.64, 37.63], [2.04, 4.35, 37.07], [2.04, 0.55, 36.53], [4.1, 3.5, 35.93], [4.1, 12.09, 35.2], [2.04, 2.37, 34.8], [4.1, 12.18, 33.2], [2.04, 11.47, 32.59], [4.1, 3.65, 33.17], [2.04, 2.86, 32.85]], "relaxed_positions_A": [[0.0, 2.06, 6.74], [2.05, 12.36, 7.09], [2.06, 12.37, 9.06], [0.0, 12.37, 9.78], [2.06, 2.06, 9.78], [0.0, 2.06, 10.49], [0.0, 2.06, 12.47], [2.06, 0.0, 12.68], [0.0, 2.06, 15.22], [2.06, 0.0, 15.43], [2.06, 0.0, 17.41], [0.0, 0.0, 18.13], [2.06, 2.06, 18.13], [0.0, 2.06, 18.84], [0.0, 2.06, 20.82], [2.06, 0.0, 21.04], [0.0, 2.06, 23.57], [2.06, 0.0, 23.79], [2.06, 0.01, 25.77], [0.0, 0.01, 26.47], [2.06, 2.06, 26.5], [-0.0, 2.05, 27.24], [0.0, 2.05, 29.21], [2.05, 12.36, 29.6], [0.0, 6.18, 6.74], [2.05, 4.12, 7.09], [2.06, 4.12, 9.06], [0.0, 4.12, 9.78], [2.06, 6.18, 9.78], [0.0, 6.18, 10.49], [0.0, 6.18, 12.47], [2.06, 4.12, 12.68], [0.0, 6.18, 15.22], [2.06, 4.12, 15.43], [2.06, 4.12, 17.41], [0.0, 4.12, 18.13], [2.06, 6.18, 18.13], [0.0, 6.18, 18.84], [0.0, 6.18, 20.82], [2.06, 4.12, 21.04], [0.0, 6.18, 23.57], [2.06, 4.12, 23.79], [2.06, 4.11, 25.77], [0.0, 4.11, 26.48], [2.06, 6.19, 26.47], [0.0, 6.17, 27.17], [-0.0, 6.18, 29.13], [2.06, 4.22, 29.46], [0.0, 10.3, 6.74], [2.05, 8.24, 7.09], [2.06, 8.24, 9.06], [0.0, 8.24, 9.78], [2.06, 10.3, 9.78], [0.0, 10.31, 10.49], [0.0, 10.31, 12.47], [2.06, 8.25, 12.68], [0.0, 10.31, 15.22], [2.06, 8.25, 15.43], [2.06, 8.25, 17.41], [0.0, 8.25, 18.13], [2.06, 10.31, 18.13], [0.0, 10.31, 18.84], [0.0, 10.31, 20.82], [2.06, 8.25, 21.04], [0.0, 10.31, 23.57], [2.06, 8.25, 23.79], [2.06, 8.26, 25.76], [-0.0, 8.26, 26.49], [2.06, 10.31, 26.48], [0.0, 10.34, 27.2], [0.0, 10.31, 29.17], [2.07, 8.23, 29.29], [2.04, 7.86, 49.17], [4.1, 7.14, 48.81], [2.04, 5.7, 49.01], [4.1, 4.94, 48.75], [2.04, 8.55, 47.25], [4.1, 5.02, 46.74], [4.1, 7.44, 46.09], [2.04, 10.38, 45.52], [2.04, 6.6, 44.9], [4.1, 9.28, 44.34], [2.04, 6.73, 42.88], [4.1, 5.97, 42.61], [2.04, 10.72, 42.77], [4.1, 9.99, 42.42], [4.1, 7.11, 39.48], [2.04, 6.38, 39.12], [4.1, 4.94, 39.27], [2.04, 10.37, 39.01], [4.1, 7.82, 37.55], [2.04, 10.5, 37.0], [2.04, 6.71, 36.32], [4.1, 9.67, 35.82], [4.1, 5.86, 35.02], [2.04, 8.61, 34.66], [4.1, 5.84, 32.96], [2.04, 5.05, 32.46], [4.1, 10.0, 33.2], [2.04, 9.28, 32.74], [2.04, 1.68, 49.17], [4.1, 0.95, 48.81], [2.04, 11.88, 49.01], [4.1, 11.12, 48.75], [2.04, 2.36, 47.25], [4.1, 11.21, 46.74], [4.1, 1.25, 46.09], [2.04, 4.19, 45.52], [2.04, 0.41, 44.9], [4.1, 3.09, 44.34], [2.04, 0.54, 42.88], [4.1, 12.15, 42.61], [2.04, 4.53, 42.77], [4.1, 3.8, 42.42], [4.1, 0.92, 39.48], [2.04, 0.19, 39.12], [4.1, 11.13, 39.27], [2.04, 4.18, 39.01], [4.1, 1.63, 37.55], [2.04, 4.32, 37.0], [2.04, 0.54, 36.41], [4.1, 3.48, 35.8], [4.1, 12.08, 35.17], [2.04, 2.34, 34.69], [4.1, 12.18, 33.15], [2.04, 11.46, 32.62], [4.1, 3.66, 33.12], [2.04, 2.88, 32.73]], "largest_force_eV_per_A": 0.051}, "notes_on_the_results": {"warnings": ["In the slab of SrBi₂O₄, the elements' potentials have shifted from the bulk's by amounts that differ by 0.26 eV, and their mean places its edges."]}, "run_times": ["structure search with the learned potential PET-MAD and D3 (128 atoms): 230 s on 16 vCPUs (AMD EPYC).", "r²SCAN+rVV10 potentials and edges of a bulk crystal in our DFT code, 2 runs (8 to 14 atoms): 6 to 9 s each on 16 vCPUs (AMD EPYC).", "HSE06 band edges of a bulk crystal in our DFT code, 2 runs (8 to 14 atoms): 8 to 13 s each on 16 vCPUs (AMD EPYC, Intel Xeon).", "r²SCAN+rVV10 relaxation of a slab in our DFT code, 3 runs (56 to 128 atoms): 77 to 791 s each on 16 vCPUs (Intel Xeon).", "r²SCAN+rVV10 single point of a slab in our DFT code, 3 runs (56 to 128 atoms): 41 to 279 s each on 16 vCPUs (Intel Xeon)."]}